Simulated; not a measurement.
{"property": "ideal tensile strength", "host": "ZrO2", "host_structure": "baddeleyite", "load": "tension along [1 0 0]", "series": ["Ideal strengths of baddeleyite ZrO2", "The ideal strength of baddeleyite crystals in tension along [1 0 0]"], "definition": "The crystal is stretched along [1 0 0], which is z, with its atoms and the other five stresses relaxed. The x axis is along [0 1 0]. The ideal strength is the first peak of the true stress against the engineering strain, along a path that keeps the cell's periodicity and the symmetry that the load leaves. It is an upper bound for a crystal with no defects, and real ones usually fail far below it.", "method": "r²SCAN, PBEsol and RPBE each relaxed the crystal and followed its own path, in VASP 6.6.1 (a patched build), in a cell of 12 atoms with 128 k-points and Gaussian smearing of 0.07 eV. All values are from plane waves to 600 eV and the PAW datasets Zr_sv_GW and O_GW_new. Stresses were corrected for the basis's Pulay stress. An optimiser of ours relaxed whatever the load's symmetry leaves free, until what was left should change the stress by about 1% or 0.02 GPa, though a point, even the peak, can be some 6% high where the crystal is about to give way. The highest point was then nudged, within that symmetry, and relaxed again more tightly. A fall of under 2% or 0.03 GPa isn't counted as a peak. The peak is the highest calculated point, so its strain can be off by half a step, and its stress can be about 2% low. HSE06 is a single point at r²SCAN's peak, on 20 k-points. Its stress is the slope of its energy along that path, with r²SCAN's change to the finer mesh added, so it only estimates its own peak. The runs had no spin. r²SCAN's path was tested near its highest stress, and further back if it was unstable there. The test took the phonons by finite displacements (Phonopy), at the 2 wavevectors of a supercell of 24 atoms with 24 k-points, and long waves in every direction from the elastic constants under that stress. It misses instabilities at other wavevectors, and any that has healed by that strain. Wavevectors are in the conventional cell's reciprocal vectors. Gaps are those on the k-mesh. There is no spin–orbit coupling, zero-point motion or temperature.", "known_errors": "On the cases calculated so far, the main method missed its check against published measurements, most of them taken from abstracts or at second hand: the limit in tension should be at least the strength of the best whiskers, nanowires and sheets, and was 2.4 times that at the median of 31 axes. But it was over 10% below in 5, mostly fcc metals along [1 1 0], whose measurements are themselves doubtful. Over all, the order was right in 84% of the pairs whose measurements differ by over 30%. In a sample of cases, a finer k-mesh with less smearing moved most peaks by under 1%, but several metals' by up to 7%. Where a curve pauses, the mesh can also decide whether that pause counts as the first peak, and so change the value severalfold. Single points in a second code, our DFT code, on the same structures gave most peak stresses within 2%, and all over 1 GPa within 6%. Where PBEsol's peak was estimated in the same way as HSE06's, as a test, it missed that functional's own by 1% at the median, but by over 10% in a few cases.", "doubts": ["Some of these results are doubtful; see the notes after them."], "peak_stress_GPa": {"r2SCAN": 26.0, "PBEsol": 25.5, "RPBE": 12.0, "HSE06": 26.5}, "agreement": "The methods span 14.5 GPa, or 64% of their mean size.", "strain_at_the_peak_percent": {"r2SCAN": 12.2, "PBEsol": 12.5, "RPBE": 6.2}, "how_the_path_ends": {"r2SCAN": "The stress falls steeply or the crystal gives way between the peak and a strain of 12.5%.", "PBEsol": "The stress falls steeply or the crystal gives way between the peak and a strain of 12.8%.", "RPBE": "The stress falls steeply or the crystal gives way between the peak and a strain of 6.6%."}, "earlier_instability": "In r²SCAN no tested phonon or long wave is clearly unstable at a strain of 11.9%, where the stress is 98% of its highest.", "peak_stress_over_modulus_under_this_load_r2SCAN": 0.121, "unstrained_crystal": {"space_group": "P2_1/c (14)", "conventional_cell_to_which_the_indices_refer": {"r2SCAN": {"a_ang": 5.154, "b_ang": 5.225, "c_ang": 5.331, "beta": 99.4}, "PBEsol": {"a_ang": 5.13, "b_ang": 5.212, "c_ang": 5.297, "beta": 99.61}, "RPBE": {"a_ang": 5.229, "b_ang": 5.27, "c_ang": 5.431, "beta": 99.72}}, "modulus_under_this_load_from_the_elastic_constants_r2SCAN_GPa": 215, "the_same_from_a_parabola_through_the_path's_first_three_points_r2SCAN_GPa": 216, "structure_r2SCAN": {"cell_ang": [[0.0, 0.0, 5.154], [5.225, 0.0, 0.0], [0.0, 5.26, -0.871]], "atoms_ang": ["Zr 0.219 1.103 1.240", "Zr 2.832 1.526 3.478", "Zr 5.006 4.156 3.043", "Zr 2.393 3.733 0.805", "O 1.739 1.814 0.054", "O 4.351 0.816 4.665", "O 3.487 3.446 4.229", "O 0.874 4.444 -0.381", "O 3.957 2.513 1.902", "O 1.344 0.117 2.817", "O 1.269 2.746 2.382", "O 3.881 5.143 1.466"]}}, "path_r2SCAN": {"columns": ["strain_percent", "stress_GPa", "energy_meV_per_atom", "volume_change_percent", "strain_along_x_percent", "strain_along_y_percent", "the_Zr–O_bond_that_stretches_most_ang", "gap_eV"], "rows": ["0.0 | 0.0 | 0.0 | 0.0 | 0.0 | 0.0 | 2.067 | 4.14", "1.0 | 2.21 | 0.8 | 0.5 | -0.4 | -0.1 | 2.076 | 4.14", "2.5 | 5.74 | 5.1 | 1.2 | -1.0 | -0.3 | 2.09 | 4.11", "5.0 | 11.7 | 20.9 | 2.3 | -1.7 | -0.9 | 2.115 | 3.95", "7.5 | 17.3 | 46.8 | 3.4 | -2.3 | -1.6 | 2.142 | 3.78", "8.8 | 19.9 | 63.3 | 3.9 | -2.6 | -1.9 | 2.157 | 3.68", "10.0 | 22.4 | 81.8 | 4.5 | -2.8 | -2.3 | 2.173 | 3.58", "11.2 | 24.5 | 102.3 | 5.1 | -3.0 | -2.6 | 2.189 | 3.52", "11.9 | 25.6 | 113.2 | 5.4 | -3.1 | -2.8 | 2.198 | 3.46", "12.2 | 26.0 | 118.7 | 5.7 | -3.1 | -2.8 | 2.205 | 3.46"]}, "tests_of_stability_r2SCAN": {"columns": ["strain_percent", "lowest_phonon", "stiffness_of_the_softest_long_wave_GPa"], "rows": ["11.9 | 1.24 THz at Γ | 29.1"]}, "path_PBEsol_strain_percent_and_stress_GPa": "0.0 -0.01; 1.0 2.06; 2.5 5.38; 5.0 11.0; 7.5 16.5; 10.0 21.4; 12.5 25.5", "path_RPBE_strain_percent_and_stress_GPa": "0.0 0.01; 1.0 2.17; 2.5 5.42; 3.8 8.01; 4.4 9.25; 5.0 10.5; 5.6 11.5; 6.2 12.0", "at_the_highest_stress_r2SCAN": {"space_group": "P2_1/c (14)", "stresses_xx_yy_zz_yz_xz_xy_GPa_tension_positive": [-0.01, 0.01, 26.0, 0.01, 0.0, 0.0], "bonds_in_the_cell_with_their_lengths_unstrained_and_here_ang": ["4 Zr–O: 2.07 to 2.20", "4 Zr–O: 2.27 to 2.38", "4 O–O: 2.55 to 2.66", "4 Zr–O: 2.17 to 2.26", "4 Zr–O: 2.05 to 2.11", "4 Zr–O: 2.15 to 2.16", "2 O–O: 2.59 to 2.56", "4 Zr–O: 2.26 to 2.20", "4 Zr–O: 2.16 to 2.07"], "structure": {"cell_ang": [[0.0, 0.0, 5.782], [5.064, 0.0, 0.0], [0.0, 5.114, -1.403]], "atoms_ang": ["Zr 0.227 1.052 1.287", "Zr 2.759 1.505 3.794", "Zr 4.837 4.062 3.092", "Zr 2.305 3.609 0.586", "O 1.618 1.787 -0.123", "O 4.150 0.770 5.204", "O 3.446 3.327 4.503", "O 0.914 4.344 -0.825", "O 3.802 2.436 2.021", "O 1.270 0.121 3.060", "O 1.262 2.678 2.358", "O 3.794 4.993 1.320"]}}, "gaps_there_on_HSE06's_mesh_eV": {"HSE06": 4.51, "r2SCAN": 3.44}, "notes_on_the_results": {"doubts": ["The functionals peak at very different strains, so they may not fail in the same way."]}, "run_times": ["r²SCAN relaxation of the crystal, in VASP (12 atoms): 564 s on 32 vCPUs (AMD EPYC).", "r²SCAN relaxations along the path, in VASP, 10 runs (12 atoms): 449 to 1,927 s each on 32 vCPUs (AMD EPYC, Intel Xeon).", "HSE06 single point at the peak, in VASP (12 atoms): 792 s on 32 vCPUs (Intel Xeon).", "r²SCAN single point at the peak, in VASP (12 atoms): 32 s on 32 vCPUs (Intel Xeon).", "r²SCAN phonons and stiffness of the unstrained crystal, in VASP (24 atoms): 2,912 s on 32 vCPUs (AMD EPYC).", "r²SCAN phonons and stiffness of the strained crystal, in VASP (24 atoms): 1,766 s on 32 vCPUs (AMD EPYC).", "PBEsol relaxation of the crystal, in VASP (12 atoms): 234 s on 32 vCPUs (Intel Xeon).", "PBEsol relaxations along the path, in VASP, 4 runs (12 atoms): 109 to 1,363 s each on 32 vCPUs (AMD EPYC, Intel Xeon).", "RPBE relaxation of the crystal, in VASP (12 atoms): 191 s on 32 vCPUs (Intel Xeon).", "RPBE relaxations along the path, in VASP, 2 runs (12 atoms): 205 to 1,374 s each on 32 vCPUs (Intel Xeon)."]}